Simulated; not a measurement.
{"material": "P2₁/m Bi₂In₄S₉(001) on P-4m2 HgCdTe₂(100) [zincblende (110)]", "family": "junctions of semiconductors and insulators", "design": {"substrate": "HgCdTe2", "film": "Bi2In4S9", "fit": 1}, "method": "One abrupt interface between two stoichiometric slabs in vacuum, at 0 K, with the film strained to the substrate. Indices are on the axes of each space group's standard setting. Each crystal was relaxed beforehand in r²SCAN+rVV10 in VASP. The learned potential PET-MAD ranked its faces and endings, and with D3 chose the arrangement, and but for magnetic metals and some other magnets set the film's thinning and inner displacements and each slab's far face, which DFT holds as they are. r²SCAN+rVV10 in our DFT code (PAW, 480 eV, dipole correction) relaxed up to 6 Å on each side of the interface, and the same atoms of each slab alone, for up to three pairs of endings. The values are those of the pair with the highest work of separation less the cost of its two cuts, which is the potential's less what the bare slabs gain in DFT. Band edges are those of the unstrained bulk crystals in HSE06, plus any spin–orbit shift, lined up by the atoms' potentials in each slab's middle, and followed to the interface along any field there. The spin–orbit shifts of HgCdTe₂ and Bi₂In₄S₉ are HSE06's own, on that build. They're how far the whole zone's edges move, against the mean potential, when the coupling is turned on.", "check_against_measurements": {"summary": "The valence offsets were compared with published measurements on 103 pairs, whatever face was measured, and the conduction offsets on 40, many of them derived from measured gaps. They were 0.91 and 0.93 eV off (root mean square). Half of the valence offsets were within 0.38 eV, but 19 missed by over 1 eV, and the worst by 3.9 eV. Sorted afterwards, those with a face that is said to be made neutral by a partly filled plane, or with a warning of a field, did no better than predicting no change, and those with a gap of over 6 eV were about 1.2 eV off. The work and the dipole are unchecked. About a fifth of the library was added after this comparison: most of its magnets, ordered alloys and semimetals, every crystal of over 24 atoms, and those with Pr, Nd or a noble gas.", "properties": {"valence offset": {"bar": "missed, with a mean error in a change of 0.92 eV, against a bar of 0.35 and 1.76 for predicting no change", "least_change_taken_as_resolved": "0.95 eV"}, "conduction offset": {"bar": "missed, with a mean error in a change of 0.70 eV, against a bar of 0.35 and 1.42 for predicting no change", "least_change_taken_as_resolved": "0.95 eV"}}}, "warnings": ["Under this face, HgCdTe₂'s ordered cell has planes with unlike shares of Hg and Cd, where a random alloy's are alike. So its bare levels and the values belong to this ordering and ending, and needn't be the alloy's.", "HgCdTe₂ is a small ordered cell, which stands for a crystal whose mixed atoms are usually disordered. Its gap and band edges may differ from a random one's by a few tenths of an eV.", "Only those faces of Bi₂In₄S₉ that have small cells were tried, so it may have one of lower energy.", "Nothing tests how far the two crystals would react in time, or whether this interface could be grown. Other faces, endings or oxygen contents can give very different values."], "caution": "Some of these results are doubtful; see the notes after them.", "substrate": {"formula": "HgCdTe2", "space_group": "P-4m2", "lattice_lengths_A": [4.609, 4.609, 6.555], "face": "(100)", "cells_in_the_ending": 1, "outer_planes_before_relaxing": "CdTe, HgTe at 2.3 Å", "on_the_relaxed_bare_face": "each element's outermost atom lies at a depth of 0.0 Å for Te, 0.8 Å for Cd and 2.4 Å for Hg", "hse06_gap_eV": 0.38, "r2scan_rvv10_gap_without_spin_orbit_coupling_eV": 0.29, "spin_orbit_coupling_included": true, "bare_ionisation_energy_eV": 5.05, "bare_electron_affinity_eV": 4.67}, "film": {"formula": "Bi2In4S9", "space_group": "P2_1/m", "lattice_lengths_A": [11.127, 3.925, 16.244], "face": "(001)", "cells_in_the_ending": 1, "outer_planes_before_relaxing": "Bi, InS₂ at 0.3 Å, S at 0.7 Å, S at 2.6 Å", "on_the_relaxed_bare_face": "each element's outermost atom lies at a depth of 0.0 Å for S, 0.4 Å for Bi and 0.9 Å for In", "note": "The lattice lengths are the unstrained crystal's, and the bare levels the strained film's.", "hse06_gap_eV": 2.17, "r2scan_rvv10_gap_without_spin_orbit_coupling_eV": 2.06, "spin_orbit_coupling_included": true, "bare_ionisation_energy_eV": 6.36, "bare_electron_affinity_eV": 4.19}, "fit": "2 cells of Bi₂In₄S₉(001) on 3 of HgCdTe₂(100), with [010] along [011], in 90.6 Å² and 180 atoms; the film is strained by +2.2% and +1.5% in the plane and −1.3% along its normal", "values": {"valence_offset_eV": -1.31, "conduction_offset_eV": 0.48, "work_of_separation_J_per_m2": 0.34, "shortest_distance_across_A": 2.64, "interface_dipole_eV": 0.0, "alignment": "straddling (type I), with the lower conduction edge in HgCdTe₂ and the higher valence edge in HgCdTe₂"}, "standard_errors": {}, "definitions": {"valence_offset_eV": "The film's valence edge less the substrate's.", "conduction_offset_eV": "The film's conduction edge less the substrate's.", "work_of_separation_J_per_m2": "The energy to part the interface into two relaxed slabs, with the film still strained.", "shortest_distance_across_A": "The shortest distance between an atom of the substrate and one of the film.", "interface_dipole_eV": "How far joining raises the film's levels against the substrate's, from where a common vacuum level puts them."}, "search": ["the learned potential PET-MAD, with D3's dispersion, relaxed 96 placings of 6 pairs of endings, and has a work of separation of 0.35 J/m² for this one", "HgCdTe₂ ends, before relaxing and in one cell of its face, in CdTe, HgTe at 2.3 Å", "Bi₂In₄S₉ ends, before relaxing and in one cell of its face, in Bi, InS₂ at 0.3 Å, S at 0.7 Å, S at 2.6 Å", "HgCdTe₂'s indices are on its ordered cell's axes, and its (100) is the (110) face of its parent zincblende"], "other_endings": ["in the same DFT with Bi₂In₄S₉ ending in S, BiS at 0.4 Å, In at 0.8 Å, S at 1.8 Å, which ranks 0.06 J/m² behind: valence offset −0.93 eV, conduction offset +0.86 eV, dipole +0.47 eV and work of separation 0.30 J/m², with a bare ionisation energy of 6.45 eV for Bi₂In₄S₉ and S–Te nearest across (its joined cell's furthest atom, of Bi, moved 0.88 Å)", "in the same DFT with HgCdTe₂ ending in HgTe, CdTe at 2.3 Å, which ranks 0.06 J/m² behind: valence offset −0.95 eV, conduction offset +0.85 eV, dipole +0.24 eV and work of separation 0.28 J/m², with a bare ionisation energy of 5.16 eV for HgCdTe₂ and Bi–Te nearest across (its joined cell's furthest atom, of S, moved 0.98 Å)"], "bonding": "shortest distance across 2.64 Å (S–Cd, the film's atom first); contacts within 1.17 times their covalent radii and 0.7 Å of both atoms' shortest: S–Cd 2.2 per nm² at 2.64–2.76 Å, In–Te 1.1 per nm² at 3.14 Å", "structure": {"cell_A": [[4.609, 6.555, 0.0], [-9.218, 6.555, 0.0], [0.0, 0.0, 67.2]], "symbols": "Hg Te Cd Te Hg Te Cd Te Hg Te Cd Te Hg Te Cd Te Hg Te Cd Te Hg Te Cd Te Hg Te Cd Te Hg Te Cd Te Hg Te Cd Te Hg Te Cd Te Hg Te Cd Te Hg Te Cd Te Hg Te Cd Te Hg Te Cd Te Hg Te Cd Te In S S S In S In Bi S S S S Bi In S In S S S In Bi S S In S S In S S Bi In S S S In S In Bi S S S S Bi In S In S S S In Bi S S In S S In S S Bi In S S S In S In Bi S S S S Bi In S In S S S In Bi S S In S S In S S Bi In S S S In S In Bi S S S S Bi In S In S S S In Bi S S In S S In S S Bi", "substrate_atoms": 60, "positions_from_the_learned_potential_A": [[-4.61, 6.11, 7.42], [-2.31, 11.33, 6.62], [-2.3, 9.91, 9.06], [-4.61, 8.26, 9.16], [-4.61, 6.56, 11.44], [-2.3, 11.46, 11.44], [-2.3, 9.83, 13.75], [-4.61, 8.2, 13.75], [-4.61, 6.56, 16.05], [-2.3, 11.46, 16.05], [-2.3, 9.83, 18.36], [-4.61, 8.2, 18.36], [-4.61, 6.56, 20.66], [-2.3, 11.46, 20.66], [-2.3, 9.83, 22.97], [-4.61, 8.2, 22.97], [-4.56, 6.49, 25.21], [-6.95, 5.07, 25.13], [-2.48, 10.1, 27.43], [-4.36, 8.02, 27.57], [-4.61, 12.66, 7.42], [2.3, 4.78, 6.62], [2.31, 3.36, 9.06], [0.0, 1.7, 9.16], [0.0, 0.0, 11.44], [2.3, 4.91, 11.44], [2.3, 3.28, 13.75], [-0.0, 1.65, 13.75], [0.0, 0.0, 16.05], [2.3, 4.91, 16.05], [2.3, 3.28, 18.36], [-0.0, 1.65, 18.36], [0.0, 0.0, 20.66], [2.3, 4.91, 20.66], [2.3, 3.28, 22.97], [-0.0, 1.65, 22.97], [4.45, 6.61, 25.31], [2.33, 4.66, 25.49], [-6.95, 9.1, 27.73], [-0.23, 1.32, 27.78], [-0.0, 6.11, 7.42], [-2.31, 4.78, 6.62], [-2.3, 3.36, 9.06], [0.0, 8.26, 9.16], [0.0, 6.56, 11.44], [-2.3, 4.91, 11.44], [-2.3, 3.28, 13.75], [0.0, 8.2, 13.75], [0.0, 6.56, 16.05], [-2.3, 4.91, 16.05], [-2.3, 3.28, 18.36], [0.0, 8.2, 18.36], [0.0, 6.56, 20.66], [-2.3, 4.91, 20.66], [-2.3, 3.28, 22.97], [0.0, 8.2, 22.97], [0.29, 6.56, 25.3], [-2.17, 5.04, 25.14], [-2.24, 2.91, 26.84], [-0.14, 8.39, 27.45], [-2.16, 10.47, 60.09], [-2.13, 6.4, 60.58], [-4.58, 9.64, 60.12], [1.83, 6.72, 58.84], [-0.52, 7.74, 58.95], [-1.93, 9.59, 57.77], [-4.44, 9.18, 57.34], [0.98, 4.86, 57.04], [-1.01, 6.43, 56.75], [-4.56, 11.69, 56.7], [-3.65, 8.4, 55.04], [1.86, 6.93, 54.74], [-0.32, 8.39, 54.55], [-3.77, 10.92, 54.27], [-6.16, 10.13, 53.27], [1.0, 5.08, 52.85], [-1.19, 6.59, 52.77], [-2.75, 10.22, 51.91], [2.12, 6.74, 51.27], [-4.94, 9.31, 51.16], [-0.35, 8.47, 49.41], [-6.0, 10.04, 49.08], [-3.01, 7.89, 49.09], [3.04, 6.06, 49.05], [0.21, 5.64, 48.76], [-0.37, 8.48, 46.85], [-3.21, 8.07, 46.55], [2.85, 6.23, 46.5], [-3.38, 10.64, 46.51], [0.19, 5.66, 46.19], [-4.46, 11.38, 44.44], [-2.28, 7.38, 44.32], [2.58, 3.91, 43.67], [1.02, 7.54, 42.83], [-1.17, 9.05, 42.75], [-3.23, 10.55, 42.32], [-5.61, 9.76, 41.32], [0.15, 5.73, 41.05], [-2.02, 7.2, 40.86], [3.48, 5.73, 40.55], [-4.65, 9.12, 39.05], [0.85, 7.65, 38.76], [-1.33, 9.11, 38.57], [-4.78, 11.64, 38.28], [2.05, 4.3, 37.29], [-0.01, 5.8, 36.86], [-2.2, 7.31, 36.79], [-3.76, 10.93, 35.93], [1.11, 7.46, 35.29], [-5.95, 10.02, 35.18], [-1.48, 9.17, 33.42], [2.21, 4.26, 33.11], [-4.11, 8.74, 33.09], [2.09, 6.8, 33.14], [-1.03, 6.38, 32.87], [-1.46, 9.14, 30.82], [-4.18, 9.06, 30.55], [1.76, 6.98, 30.64], [-3.67, 11.35, 29.43], [-0.83, 6.49, 30.29], [-4.47, 7.19, 60.09], [0.18, 9.67, 60.58], [-6.88, 6.36, 60.12], [-0.47, 3.44, 58.84], [-2.82, 4.46, 58.95], [-4.23, 6.31, 57.77], [-6.75, 5.91, 57.34], [-1.32, 1.59, 57.04], [-3.32, 3.15, 56.75], [-6.87, 8.41, 56.7], [-5.95, 5.13, 55.04], [-0.45, 3.65, 54.74], [-2.62, 5.11, 54.55], [-6.08, 7.65, 54.27], [-8.46, 6.86, 53.27], [-1.31, 1.81, 52.85], [-3.49, 3.31, 52.77], [-5.06, 6.94, 51.91], [-0.19, 3.47, 51.27], [-7.24, 6.03, 51.16], [-2.66, 5.19, 49.41], [-8.3, 6.76, 49.08], [-5.32, 4.61, 49.09], [0.74, 2.78, 49.05], [-2.1, 2.36, 48.76], [-2.67, 5.2, 46.85], [-5.51, 4.8, 46.55], [0.54, 2.95, 46.5], [-5.69, 7.37, 46.51], [-2.11, 2.38, 46.19], [-6.76, 8.11, 44.44], [-4.59, 4.1, 44.32], [0.28, 0.63, 43.67], [-1.28, 4.26, 42.83], [-3.47, 5.77, 42.75], [-5.54, 7.27, 42.32], [-7.91, 6.48, 41.32], [-2.15, 2.45, 41.05], [-4.33, 3.92, 40.86], [1.18, 2.45, 40.55], [-6.96, 5.84, 39.05], [-1.45, 4.37, 38.76], [-3.63, 5.83, 38.57], [-7.09, 8.36, 38.28], [-0.25, 1.02, 37.29], [-2.31, 2.52, 36.86], [-4.5, 4.03, 36.79], [-6.06, 7.65, 35.93], [-1.19, 4.18, 35.29], [-8.25, 6.75, 35.18], [-3.83, 5.97, 33.35], [-0.09, 0.98, 33.09], [-6.52, 5.38, 33.12], [-0.26, 3.56, 33.07], [-3.25, 3.2, 32.92], [-3.96, 6.01, 30.72], [-6.61, 6.12, 30.73], [-0.56, 3.69, 30.58], [-6.67, 8.59, 30.42], [-3.18, 3.15, 30.38]], "relaxed_positions_A": [[-4.61, 6.11, 7.42], [-2.31, 11.33, 6.62], [-2.3, 9.91, 9.06], [-4.61, 8.26, 9.16], [-4.61, 6.56, 11.44], [-2.3, 11.46, 11.44], [-2.3, 9.83, 13.75], [-4.61, 8.2, 13.75], [-4.61, 6.56, 16.05], [-2.3, 11.46, 16.05], [-2.3, 9.83, 18.36], [-4.61, 8.2, 18.36], [-4.61, 6.56, 20.66], [-2.3, 11.46, 20.66], [-2.3, 9.83, 22.97], [-4.61, 8.2, 22.97], [-4.57, 6.47, 25.18], [-6.98, 5.07, 25.13], [-2.48, 10.1, 27.43], [-4.36, 8.01, 27.56], [-4.61, 12.66, 7.42], [2.3, 4.78, 6.62], [2.31, 3.36, 9.06], [0.0, 1.7, 9.16], [0.0, 0.0, 11.44], [2.3, 4.91, 11.44], [2.3, 3.28, 13.75], [0.0, 1.65, 13.75], [0.0, 0.0, 16.05], [2.3, 4.91, 16.05], [2.3, 3.28, 18.36], [0.0, 1.65, 18.36], [0.0, 0.0, 20.66], [2.3, 4.91, 20.66], [2.3, 3.28, 22.97], [0.0, 1.65, 22.97], [4.43, 6.62, 25.31], [2.33, 4.65, 25.5], [-6.95, 9.09, 27.72], [-0.23, 1.32, 27.79], [-0.0, 6.11, 7.42], [-2.31, 4.78, 6.62], [-2.3, 3.36, 9.06], [0.0, 8.26, 9.16], [0.0, 6.56, 11.44], [-2.3, 4.91, 11.44], [-2.3, 3.28, 13.75], [0.0, 8.2, 13.75], [0.0, 6.56, 16.05], [-2.3, 4.91, 16.05], [-2.3, 3.28, 18.36], [0.0, 8.2, 18.36], [0.0, 6.56, 20.66], [-2.3, 4.91, 20.66], [-2.3, 3.28, 22.97], [0.0, 8.2, 22.97], [0.31, 6.56, 25.27], [-2.16, 5.04, 25.15], [-2.24, 2.88, 26.81], [-0.14, 8.38, 27.46], [-2.18, 10.46, 60.1], [-2.14, 6.39, 60.59], [-4.59, 9.63, 60.13], [1.81, 6.72, 58.85], [-0.54, 7.73, 58.96], [-1.94, 9.59, 57.78], [-4.46, 9.18, 57.35], [0.97, 4.86, 57.05], [-1.03, 6.42, 56.76], [-4.58, 11.68, 56.72], [-3.66, 8.4, 55.05], [1.84, 6.93, 54.75], [-0.34, 8.39, 54.56], [-3.79, 10.92, 54.28], [-6.17, 10.13, 53.29], [0.98, 5.08, 52.86], [-1.21, 6.59, 52.78], [-2.77, 10.21, 51.93], [2.1, 6.74, 51.29], [-4.96, 9.3, 51.17], [-0.37, 8.46, 49.43], [-6.01, 10.03, 49.09], [-3.03, 7.88, 49.1], [3.02, 6.05, 49.06], [0.19, 5.63, 48.77], [-0.38, 8.47, 46.86], [-3.22, 8.07, 46.56], [2.83, 6.22, 46.52], [-3.4, 10.64, 46.52], [0.18, 5.66, 46.2], [-4.47, 11.38, 44.45], [-2.3, 7.38, 44.34], [2.57, 3.91, 43.68], [1.0, 7.54, 42.84], [-1.18, 9.04, 42.76], [-3.25, 10.54, 42.34], [-5.62, 9.75, 41.33], [0.14, 5.72, 41.07], [-2.04, 7.2, 40.87], [3.47, 5.73, 40.56], [-4.67, 9.12, 39.07], [0.84, 7.64, 38.77], [-1.34, 9.1, 38.58], [-4.8, 11.64, 38.3], [2.04, 4.29, 37.3], [-0.02, 5.79, 36.88], [-2.21, 7.3, 36.8], [-3.78, 10.93, 35.94], [1.1, 7.45, 35.3], [-5.96, 10.02, 35.19], [-1.48, 9.17, 33.41], [2.2, 4.28, 33.13], [-4.12, 8.73, 33.09], [2.07, 6.82, 33.12], [-1.03, 6.38, 32.86], [-1.46, 9.12, 30.81], [-4.18, 9.03, 30.52], [1.76, 6.97, 30.62], [-3.65, 11.34, 29.44], [-0.82, 6.5, 30.28], [-4.48, 7.18, 60.1], [0.16, 9.67, 60.59], [-6.9, 6.36, 60.13], [-0.49, 3.44, 58.85], [-2.84, 4.46, 58.96], [-4.25, 6.31, 57.78], [-6.76, 5.9, 57.35], [-1.34, 1.58, 57.05], [-3.33, 3.15, 56.76], [-6.88, 8.4, 56.72], [-5.97, 5.12, 55.05], [-0.46, 3.65, 54.75], [-2.64, 5.11, 54.56], [-6.1, 7.64, 54.28], [-8.48, 6.85, 53.29], [-1.32, 1.8, 52.86], [-3.51, 3.31, 52.78], [-5.07, 6.93, 51.93], [-0.2, 3.46, 51.29], [-7.26, 6.02, 51.17], [-2.67, 5.18, 49.43], [-8.32, 6.75, 49.09], [-5.33, 4.61, 49.1], [0.72, 2.77, 49.06], [-2.11, 2.36, 48.77], [-2.69, 5.19, 46.86], [-5.53, 4.79, 46.56], [0.53, 2.95, 46.52], [-5.7, 7.36, 46.52], [-2.13, 2.38, 46.2], [-6.78, 8.1, 44.45], [-4.6, 4.1, 44.34], [0.26, 0.63, 43.68], [-1.3, 4.26, 42.84], [-3.49, 5.77, 42.76], [-5.55, 7.26, 42.34], [-7.93, 6.48, 41.33], [-2.17, 2.45, 41.07], [-4.34, 3.92, 40.87], [1.16, 2.45, 40.56], [-6.97, 5.84, 39.07], [-1.47, 4.37, 38.77], [-3.65, 5.82, 38.58], [-7.1, 8.36, 38.3], [-0.27, 1.01, 37.3], [-2.33, 2.52, 36.88], [-4.52, 4.02, 36.8], [-6.08, 7.65, 35.94], [-1.21, 4.18, 35.3], [-8.27, 6.74, 35.19], [-3.83, 5.98, 33.34], [-0.1, 0.99, 33.11], [-6.52, 5.38, 33.13], [-0.28, 3.58, 33.07], [-3.25, 3.18, 32.9], [-3.97, 6.01, 30.73], [-6.62, 6.14, 30.74], [-0.54, 3.68, 30.58], [-6.67, 8.6, 30.42], [-3.15, 3.13, 30.36]], "largest_force_eV_per_A": 0.03}, "notes_on_the_results": {"warnings": ["The joined cell has rearranged, moving an atom of S in Bi₂In₄S₉ by 1.3 Å, and another search could end elsewhere.", "The comparison with measurements had no search of the whole zone, and took every spin–orbit shift from r²SCAN, so it doesn't test how the edges of HgCdTe₂ and Bi₂In₄S₉ are found here."]}, "run_times": ["structure search with the learned potential PET-MAD and D3 (180 atoms): 778 s on 16 vCPUs (AMD EPYC).", "r²SCAN+rVV10 potentials and edges of a bulk crystal in our DFT code, 2 runs (4 to 30 atoms): 4 to 28 s each on 16 vCPUs (AMD EPYC).", "HSE06 band edges of a bulk crystal in our DFT code (4 atoms): 8 s on 16 vCPUs (AMD EPYC).", "HSE06 band edges of a bulk crystal in our DFT code (30 atoms): 12 s on 60 vCPUs (AMD EPYC).", "r²SCAN+rVV10 relaxation of a slab in our DFT code, 7 runs (60 to 180 atoms): 56 to 1,066 s each on 16 vCPUs (AMD EPYC, Intel Xeon).", "r²SCAN+rVV10 single point of a slab in our DFT code, 7 runs (60 to 180 atoms): 48 to 670 s each on 16 vCPUs (AMD EPYC, Intel Xeon).", "HSE06 band edges of HgCdTe₂, at listed points and over the zone, in our DFT code (4 atoms): 13 s on 16 vCPUs (AMD EPYC).", "HSE06 band edges of HgCdTe₂ over the zone, without and with spin–orbit coupling, each started from r²SCAN, in our DFT code (4 atoms): 36 s on 16 vCPUs (Intel Xeon).", "HSE06 band edges of Bi₂In₄S₉, at listed points and over the zone, in our DFT code (30 atoms): 33 s on 16 vCPUs (AMD EPYC).", "HSE06 band edges of Bi₂In₄S₉ over the zone, without and with spin–orbit coupling, each started from r²SCAN, in our DFT code (30 atoms): 1,197 s on 16 vCPUs (Intel Xeon)."]}